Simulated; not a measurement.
{"formula": "K5TlMo4O16", "space_group": "P2/m", "property": "orbital make-up of the electronic states", "method": {"name": "r²SCAN, with Löwdin's projections of the states", "program": "our DFT code", "known_error": "In our tests on 61 crystals, our DFT code and VASP agreed within 0.05 eV on a centre and 1 point on a share nine times in ten, but another choice of orbitals often changes a share by 10 to 60% of itself, and typically moves a centre by 0.1 eV, or by 0.3 for an early metal's d and 0.7 for a metal's p."}, "notes": ["Our DFT code projects the states on free atoms' orbitals, made orthogonal by Löwdin's method, and our own script averages over energy, so counts and shares are approximate.", "A shell's centre is the mean energy of the middle 80% of its filled states, over all its element's atoms, and its marks are the means around their 10% and 90% points. Its count includes its share of the bonds, so a formally empty shell has one too.", "What a shell has below the lowest energy that is counted, as in the 2s bands of N, O and F, is left out, so its count can be short.", "Energies are from the valence-band top, and states are counted down to −12 eV, or −17 for K 3p and Tl 6s. A shell may have gaps between its marks, so its centre is a mean and needn't be a level. Weight in a distant band can pull a mark far out, and the centre too.", "The shares of the highest filled and the lowest empty state are means over any states that are degenerate with them. Those within 0.3 eV can differ, since a flatter band nearby can outweigh that state.", "The rest of the states lies in shells that aren't named, such as most elements' outer s, or in no orbital, as between the atoms. Most metals' empty p shells aren't projected on, so their neighbours' counts and shares take in part of that weight.", "These states are calculated without spin–orbit coupling, which would split Tl 6p.", "The remaining notes are on the crystal's structure and ground state.", "The gap in r²SCAN is typically 20 to 30% too narrow, by our tests."], "structure": {"cell": {"a": 7.77, "b": 5.99, "c": 9.474, "beta": 105.42}, "sites": [["K", "1a", 0, 0, 0], ["K", "2m", 0.4179, 0, 0.8094], ["K", "2n", 0.157, 0.5, 0.7081], ["Tl", "1h", 0.5, 0.5, 0.5], ["Mo", "2m", 0.1916, 0, 0.4074], ["Mo", "2n", 0.2843, 0.5, 0.0991], ["O", "2m", 0.0429, 0, 0.6562], ["O", "2m", 0.2729, 0, 0.2549], ["O", "2n", 0.09, 0.5, 0.1578], ["O", "2n", 0.4772, 0.5, 0.261], ["O", "4o", 0.2811, 0.2481, 0.5088], ["O", "4o", 0.2912, 0.266, 0.9894]], "relaxed_in": "r²SCAN", "starting_structure": "a guess, made by putting other elements into another crystal's structure, and relaxing or resizing it with learned potentials"}, "values": {"filled_shells": {"K 3p": {"electrons_per_atom": 6.0, "centre_eV": -10.86, "lower_mark_eV": -11.1, "upper_mark_eV": -10.5}, "Tl 6s": {"electrons_per_atom": 0.7, "centre_eV": -5.37, "lower_mark_eV": -5.8, "upper_mark_eV": -2.2}, "Tl 6p": {"electrons_per_atom": 0.7, "centre_eV": -3.39, "lower_mark_eV": -4.4, "upper_mark_eV": -1.1}, "Mo 4d": {"electrons_per_atom": 3.5, "centre_eV": -3.35, "lower_mark_eV": -4.2, "upper_mark_eV": -2.7}, "O 2p": {"electrons_per_atom": 4.8, "centre_eV": -1.7, "lower_mark_eV": -3.8, "upper_mark_eV": -0.3}}, "shares_within_0.3_eV_of_the_valence_band_top_percent": {"O 2p": 97, "the rest": 2}, "shares_within_0.3_eV_of_the_conduction_band_bottom_percent": {"Tl 6s": 37, "O 2p": 27, "Mo 4d": 23, "the rest": 14}, "shares_of_the_highest_filled_state_percent": {"O 2p": 97, "the rest": 3}, "shares_of_the_lowest_empty_state_percent": {"Tl 6s": 36, "O 2p": 25, "Mo 4d": 25, "the rest": 13}}, "ground_state": {"method": "r²SCAN", "program": "our DFT code", "energy_above_hull_meV_per_atom": 0, "magnetic_order": "none"}, "notes_on_the_results": {"notes": ["The highest energy at which K 3p holds most of the states is −10.39 eV, and the next band begins 0.70 eV above that."]}, "run_times": {"this_property": ["Our DFT code, r²SCAN single point with density of states (26 atoms, 60 k-points, 480-point k-mesh for the density of states): 1.9 min on 16 vCPUs (Intel Xeon)."]}}